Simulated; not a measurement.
{"formula": "La2LuSbO7", "space_group": "Imma", "property": "orbital make-up of the electronic states", "method": {"name": "r²SCAN, with Löwdin's projections of the states", "program": "our DFT code", "known_error": "In our tests on 61 crystals, our DFT code and VASP agreed within 0.05 eV on a centre and 1 point on a share nine times in ten, but another choice of orbitals often changes a share by 10 to 60% of itself, and typically moves a centre by 0.1 eV, or by 0.3 for an early metal's d and 0.7 for a metal's p."}, "notes": ["Our DFT code projects the states on free atoms' orbitals, made orthogonal by Löwdin's method, and our own script averages over energy, so counts and shares are approximate.", "A shell's centre is the mean energy of the middle 80% of its filled states, over all its element's atoms, and its marks are the means around their 10% and 90% points. Its count includes its share of the bonds, so a formally empty shell has one too.", "What a shell has below the lowest energy that is counted, as in the 2s bands of N, O and F, is left out, so its count can be short.", "Energies are from the valence-band top, and states are counted down to −12 eV, or −17 for Sb 5s. A shell may have gaps between its marks, so its centre is a mean and needn't be a level. Weight in a distant band can pull a mark far out, and the centre too.", "The shares of the highest filled and the lowest empty state are means over any states that are degenerate with them. Those within 0.3 eV can differ, since a flatter band nearby can outweigh that state.", "The rest of the states lies in shells that aren't named, such as most elements' outer s, or in no orbital, as between the atoms. Most metals' empty p shells aren't projected on, so their neighbours' counts and shares take in part of that weight.", "The d shells of La and Lu are wide enough to take in part of the neighbours' states, so their weight in the filled states can be too high.", "The f shell of La is empty in the free atom, so its count is mixed in from other states, and its weight in the filled states depends much on the projection.", "r²SCAN puts Lu's filled 4f levels too high, so their centre is too shallow, and their share of the highest filled states can be too high.", "These states are calculated without spin–orbit coupling, which would split Lu 4f and Sb 5p.", "The remaining notes are on the crystal's structure and ground state.", "The gap in r²SCAN is typically 20 to 30% too narrow, by our tests.", "With spin–orbit coupling a gap in r²SCAN is usually too narrow, so it needn't be nearer the real one than the gap without."], "values": {"filled_shells": {"La 5d": {"electrons_per_atom": 1.1, "centre_eV": -2.75, "lower_mark_eV": -4.1, "upper_mark_eV": -1.5}, "La 4f": {"electrons_per_atom": 0.2, "centre_eV": -1.8, "lower_mark_eV": -3.3, "upper_mark_eV": -0.8}, "Lu 5d": {"electrons_per_atom": 1.2, "centre_eV": -2.62, "lower_mark_eV": -4.6, "upper_mark_eV": -1.3}, "Lu 4f": {"electrons_per_atom": 14.0, "centre_eV": -1.63, "lower_mark_eV": -2.1, "upper_mark_eV": -1.0}, "Sb 5s": {"electrons_per_atom": 0.7, "centre_eV": -8.11, "lower_mark_eV": -9.0, "upper_mark_eV": -6.0}, "Sb 5p": {"electrons_per_atom": 1.1, "centre_eV": -4.77, "lower_mark_eV": -6.2, "upper_mark_eV": -3.4}, "O 2p": {"electrons_per_atom": 4.9, "centre_eV": -2.34, "lower_mark_eV": -4.6, "upper_mark_eV": -0.9}}, "shares_within_0.3_eV_of_the_valence_band_top_percent": {"O 2p": 72, "Lu 4f": 23, "La 5d": 1, "La 4f": 1, "Lu 5d": 1, "the rest": 2}, "shares_within_0.3_eV_of_the_conduction_band_bottom_percent": {"Sb 5s": 32, "O 2p": 25, "La 5d": 11, "Lu 5d": 7, "La 4f": 1, "the rest": 24}, "shares_of_the_highest_filled_state_percent": {"O 2p": 77, "Lu 4f": 20, "La 5d": 1, "La 4f": 1, "the rest": 2}, "shares_of_the_lowest_empty_state_percent": {"Sb 5s": 31, "O 2p": 23, "La 5d": 10, "Lu 5d": 7, "the rest": 29}}, "structure": {"cell": {"a": 7.62, "b": 7.686, "c": 10.808}, "sites": [["La", "4a", 0, 0, 0], ["La", "4c", 0.25, 0.25, 0.25], ["Lu", "4d", 0.25, 0.25, 0.75], ["Sb", "4b", 0, 0, 0.5], ["O", "4e", 0, 0.25, 0.1291], ["O", "4e", 0, 0.25, 0.4392], ["O", "4e", 0, 0.25, 0.8522], ["O", "16j", 0.1904, 0.0295, 0.6234]], "relaxed_in": "r²SCAN", "starting_structure": "a guess, made by putting other elements into another crystal's structure, and relaxing or resizing it with learned potentials"}, "ground_state": {"method": "r²SCAN", "program": "our DFT code", "energy_above_hull_meV_per_atom": 0, "magnetic_order": "none"}, "run_times": {"this_property": ["Our DFT code, r²SCAN single point with density of states (22 atoms, 4×4×4 k-mesh, 9×9×9 k-mesh for the density of states): 56 s on 16 vCPUs (Intel Xeon)."]}}